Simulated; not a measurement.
{"what": "One Xe atom of 25 eV hits bare TiN(100), along the normal, as an ion from a plasma would", "aimed_at": "point 1 of an evenly scattered sequence", "series": "Other records change one of the energy, the projectile, the angle, the aim and the surface.", "method": "Born–Oppenheimer dynamics on r²SCAN forces from plane-wave PAW DFT in VASP, at a cutoff of 400 eV, with the PAW files Ti_sv_GW, N_GW_new and Xe_GW, the Γ point, Gaussian smearing of 0.2 eV and no dipole correction. Our script moved the atoms by velocity Verlet, with a varying time step. The slab was relaxed in r²SCAN, to forces of 0.03 eV/Å, and starts at rest, with no thermal or zero-point motion. The Xe arrives as a neutral atom with 25 eV far from the surface, and stands for an ion that has been neutralised on its way in. The atoms at the slab's back are on weak springs, with friction and a mass of at least 16 daltons, so that they take up the shock as a deep solid would. Atoms over 5.3 Å to the side of the first contact have a weaker friction, which takes up what would have spread sideways, unless the projectile has touched them or they're off their sites. Spin-polarised states are tried as atoms come loose, but only for H and for those with two or more unpaired electrons when free, and not always for fast ones, which can be taken out from 1 Å beyond a bond's length. If a trial's state is lower, and the atom or group that gains the moment is loose, that gets the difference back as motion, having been pulled back by too high a state. Otherwise the difference is lost. Whatever comes clear of the slab is taken out of the cell, and its energy is corrected for the rest of its way by calculating it and the slab apart. The run ends 60 fs after the last atom had 1 eV or was on its way out, or at a limit of time or steps. It goes on for up to 510 fs after the hardest collision while a halogen, or a projectile heavier than He, is driven in and most of the energy is potential, since it may then rebound. If a bond has changed, an atom other than H is over 2 Å from its place, or the slab has gained or lost an atom, it's then relaxed with its back held, which is a sudden quench.", "surface": "The slab was cut from the bulk crystal, with 4 atomic layers. The lowest 2 are held at the bulk's places. For this impact it was repeated sideways, to 2.5 times the area and thickened by 2.1 Å of its crystal. The cell is Ti₁₀₀N₁₀₀, over 178 Å², and 8.5 Å thick. Here only 40 atoms count as its back, and the rest are free.", "known_errors": "This is one trajectory, and no yield or mean. The first collision changes smoothly with the aim and the energy, but what leaves and what damage stays can change wholly with a shift of a few tenths of an Å, as a real surface's vibrations would bring. The surface is undamaged, where one under a plasma is soon disordered. The electrons stay in their ground state, so an ion's neutralisation energy and any heating of the electrons are left out. Along the part of its path that lies no more than 1 Å outside the slab, Lindhard and Scharff's formula puts the projectile's loss to them at 0.3 eV (1% of its energy), which is only a rough guide for so slow an atom. The usual cells' sizes and frictions were tested with the learned potential NEP89 and a ZBL repulsion, on 780 impacts of Ar at 25 to 75 eV on 13 surfaces, against cells of about 800 to 1,500 atoms, which for the amorphous ones were wider but no deeper. The projectile's fate was the same in 97%, and the energy that it kept differed by a mean 0.4% of the impact's. Where either cell lost an atom off its top, both lost as many in about 70%. The counts of broken bonds differed by 28% of their mean. This sort of impact hasn't been checked against measurements.", "depths": "Depths count down from the host's top, which is the highest atom of its own elements in the slab at rest, outside any loose molecule, and are negative above that. Bonds are judged by distance.", "first_atoms_near_the_line_of_flight_in_r²SCAN": [{"atom": "N", "depth_Å": 0.0, "off_the_line_by_Å": 1.08, "bonded_to": "5 Ti", "its_shortest_bond_Å": 2.12, "Bader_charge_e": -1.77}, {"atom": "Ti", "depth_Å": 0.18, "off_the_line_by_Å": 1.12, "bonded_to": "5 N", "its_shortest_bond_Å": 1.99, "Bader_charge_e": 1.83}, {"atom": "Ti", "depth_Å": 2.18, "off_the_line_by_Å": 1.08, "bonded_to": "6 N", "its_shortest_bond_Å": 2.11, "Bader_charge_e": 1.76}, {"atom": "N", "depth_Å": 2.16, "off_the_line_by_Å": 1.12, "bonded_to": "6 Ti", "its_shortest_bond_Å": 1.99, "Bader_charge_e": -1.83}], "outcome_in_r²SCAN": "The Xe is reflected, and keeps 9.99 eV (40.0% of its energy). Nothing else leaves within 324 fs. No bond is left broken or new.", "the_trajectory_in_r²SCAN": {"fs": 324, "steps": 123, "the_projectile's_greatest_depth_Å": -0.49, "its_closest_approaches_Å": {"N": 2.16, "Ti": 2.04}, "what_came_clear": [{"what": "Xe", "through": "the top", "clear_after_fs": 265, "kinetic_energy_far_away_eV": 9.99, "degrees_from_the_normal": 2, "turned_by_degrees": 178, "cost_of_the_rest_of_its_way_when_taken_out_eV": 0.04}], "greatest_kinetic_energy_of_one_of_the_slab's_atoms_eV": {"Ti": {"in_the_trajectory": 5.03, "from_a_head-on_collision_of_two_free_atoms": 19.58}, "N": {"in_the_trajectory": 2.44, "from_a_head-on_collision_of_two_free_atoms": 8.71}}, "where_the_energy_is_at_the_end_eV": {"the_motion_of_all_that_left": 9.99, "the_motion_of_all_that_stayed": 4.96, "potential_energy": 4.55, "taken_up_by_friction": 5.38, "lost_by_the_total's_error": 0.13}, "some_steps": {"columns": ["fs", "the projectile's depth, Å", "its kinetic energy, eV", "its nearest atom, Å", "the slab's kinetic energy, eV", "the potential energy, eV"], "rows": [[1.3, -4.32, 25.04, "N 4.45", 0.0, -0.05], [11.6, -3.7, 25.05, "N 3.85", 0.0, -0.07], [22.3, -3.05, 24.93, "N 3.24", 0.0, 0.05], [33.1, -2.4, 23.93, "N 2.68", 0.05, 0.99], [44.4, -1.76, 19.19, "Ti 2.25", 0.67, 5.08], [55.0, -1.26, 10.19, "Ti 2.04", 3.73, 11.06], [60.6, -1.07, 6.45, "Ti 2.13", 6.15, 12.35], [102.7, -0.5, 0.05, "N 2.52", 5.44, 19.36], [175.7, -1.32, 4.76, "N 2.56", 6.04, 11.92], [198.1, -1.98, 7.2, "Ti 2.60", 6.55, 8.27], [216.1, -2.6, 8.86, "N 2.81", 6.88, 5.81], [250.6, -3.9, 10.02, "N 3.58", 4.71, 6.25], [292.7, null, null, null, 5.39, 4.78]]}}, "the_hardest_collision": {"about": "The step with the greatest force on the projectile, before anything had left. Its potential energy counts from the slab at rest and the projectile far away, and is a single point in each method on r²SCAN's structures. ", "fs": 55.0, "depth_Å": -1.26, "nearest_atom": "Ti", "distance_Å": 2.04, "r²SCAN_force_eV_per_Å": 22.7, "the_projectile's_kinetic_energy_eV": 10.19, "potential_energy_eV": {"r²SCAN": 11.05, "r²SCAN+rVV10": 10.7, "PBEsol": 9.97, "RPBE": 11.76}, "the_methods'_spread": "1.79 eV, which is 7% of the impact's energy"}, "starting_structure": {"about": "36 atoms at and beneath the first contact, relaxed in r²SCAN. All places are in Cartesian Å, with x and y from the aim, and z from the host's top. The line of flight crosses x = y = 0 at z = 1.98.", "cell": [[12.673, 4.224, 0.0], [-4.224, 12.673, 0.0], [0.0, 0.0, 22.5]], "atoms": ["N -1.04 -0.31 0.00", "N 1.08 1.80 0.00", "N 1.08 -2.43 0.00", "N 3.19 -0.31 0.00", "N -3.15 1.80 0.00", "N -3.15 -2.43 0.00", "N -1.04 3.91 0.00", "N -1.04 -4.54 0.00", "Ti 1.08 -0.31 -0.18", "Ti -1.04 1.80 -0.18", "Ti -1.04 -2.43 -0.18", "Ti -3.15 -0.31 -0.18", "Ti 3.19 1.80 -0.18", "Ti 3.19 -2.43 -0.18", "Ti 1.08 3.91 -0.18", "Ti 1.08 -4.54 -0.18", "Ti -3.15 3.91 -0.18", "N 1.08 -0.31 -2.16", "N -1.04 1.80 -2.16", "N -1.04 -2.43 -2.16", "N -3.15 -0.31 -2.16", "N 3.19 1.80 -2.16", "N 3.19 -2.43 -2.16", "N 1.08 3.91 -2.16", "Ti -1.04 -0.31 -2.18", "Ti 1.08 1.80 -2.18", "Ti 1.08 -2.43 -2.18", "Ti 3.19 -0.31 -2.18", "Ti -3.15 1.80 -2.18", "Ti -3.15 -2.43 -2.18", "Ti -1.04 3.91 -2.18", "Ti 1.08 -0.31 -4.26", "Ti -1.04 1.80 -4.26", "Ti -1.04 -2.43 -4.26", "N -1.04 -0.31 -4.28", "N 1.08 1.80 -4.28"]}, "run_times": ["r²SCAN relaxation in VASP, 2 runs (200 atoms): 3,911 to 8,617 s each on 32 vCPUs (AMD EPYC).", "single points of a free atom or molecule in VASP, in several spin states (r²SCAN) (1 atoms): 139 s on 16 vCPUs (AMD EPYC).", "a leg of a r²SCAN trajectory in VASP, 4 runs (201 atoms): 3,250 to 12,376 s each on 32 vCPUs (AMD EPYC).", "single points in VASP (r²SCAN, r²SCAN+rVV10, PBEsol, RPBE), 2 runs (200 to 201 atoms): 1,857 to 2,329 s each on 32 vCPUs (AMD EPYC).", "single points of a free atom or molecule in VASP, in several spin states (r²SCAN, r²SCAN+rVV10, PBEsol, RPBE) (1 atoms): 111 s on 16 vCPUs (AMD EPYC).", "r²SCAN single point in VASP, with Bader's charges by critic2 (200 atoms): 1,158 s on 32 vCPUs (AMD EPYC)."]}